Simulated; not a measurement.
{"formula": "YV2Ir2", "space_group": "I4/mmm", "property": "magnetocrystalline anisotropy and orbital moments", "method": {"name": "r²SCAN with spin–orbit coupling, in the projected form, by second variation, summed by tetrahedra", "program": "dft", "known_error": "On 20 ferromagnetic metals in our tests, given their measured structures and orders, it had the measured easy direction for 16 and the anisotropy constant within a factor of two for 10, but another order can reverse its sign. r²SCAN has no unique form for spins that can tilt. On 60 random magnets with small cells, in the DFT code but with smearing, older PAW data and coarser k-meshes, the spin–orbit part in its multicollinear form, which we trust less, differed from the projected form's by a median of 21%, and had the other sign for 6. In the projected form, second variation came within 10% of self-consistent runs for 56 of the 58 of those that had both."}, "notes": ["In the calculated order, spins are opposed in all of the V–V pairs at 2.96 Å and in none at 4.19 Å. The real crystal's pattern can be another.", "With so heavy an element, second variation can be a third off a self-consistent result.", "The anisotropy is for 0 K, and includes the dipolar energy. We haven't tested the orbital moments against measurements."], "caution": "The crystal's structure or ground state is in some doubt; see the notes after the results.", "structure": {"cell": {"a": 4.192, "c": 10.237}, "sites": [["Y", "2a", 0, 0, 0], ["V", "4d", 0, 0.5, 0.25], ["Ir", "4e", 0, 0, 0.3729]], "relaxed_in": "r²SCAN", "starting_structure": "a guess, made by putting other elements into a known structure and scaling its cell"}, "values": {"anisotropy_constant_MJ_per_m3": -1.9, "anisotropy_energy_meV_per_magnetic_atom": -0.53, "easy_plane_at_right_angles_to": "c", "direction_is_clear_of_the_k_point_error": true, "orbital_moments_μB": {"spins along c": {"V": -0.013}, "spins along a": {"V": -0.016}}}, "ground_state": {"method": "r²SCAN", "program": "dft", "energy_above_hull_meV_per_atom": 89, "magnetic_order": "antiferromagnetic"}, "notes_on_the_results": {"notes": ["Spin–orbit coupling is added to the collinear state by second variation. In r²SCAN the spin moments within atomic spheres are V ±0.66 μB.", "The spins lie in the plane at right angles to c. Along c they cost 0.53 meV per magnetic atom more, so K = −1.90 MJ/m³, to within about 0.07 from the k-points and how they are summed.", "In meV per magnetic atom, the energy along a less that along c is made of −0.50 from spin–orbit coupling in second variation with smearing, −0.04 from removing the smearing and +0.00 from the dipolar fields between the atoms (without a sample's shape). Half the change in each element's spin–orbit energy is Y +0.02, V +0.02, Ir −0.57. That splits what two elements cause together equally between them, and would add up to the first part if second order were exact.", "Orbital moments are means over a site's atoms, projected on orthogonalised (Löwdin) atomic orbitals, in second variation, and positive where parallel to the atom's spin.", "The dipolar part is summed over the spin density of the run without spin–orbit coupling. It leaves out each atom's field on itself, taking an atom to be all the points that lie nearest to it.", "In its projected form, r²SCAN sees the spin density only along the direction that is being tested, so a tilt of the spins away from that direction has no exchange field.", "The finest k-mesh has 5,400 points. The directions' energies are summed on it by tetrahedra, which have no smearing but converge more slowly with the k-mesh. The density, the spin and orbital moments and the elements' shares have a Gaussian smearing of 0.1 eV. The PAW data and the cutoff, of 627 eV, are the defaults of the DFT code.", "The remaining notes are on the crystal's structure and ground state.", "Only some starts reach its moments, and DFT often gives such a metal moments that the real one lacks, so this one's may not be real."]}, "run_times": {"this_property": ["r²SCAN single point (10 atoms, 200 k-points, spin-polarised): 45 s on 4 vCPUs (Intel Xeon).", "NumPy and SciPy, dipolar sum over the spin density: 11 s on 4 vCPUs (Intel Xeon).", "r²SCAN single point with force-theorem magnetic anisotropy, continued from the converged state, 2 runs (10 atoms, 200 k-points, spin-polarised): 5.2 min (1,600-point k-mesh for the non-self-consistent bands) and 11 min (5,400-point k-mesh for the non-self-consistent bands) on 4 vCPUs (Intel Xeon).", "Together these used 69 vCPU-minutes."]}}